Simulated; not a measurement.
{"formula": "Ti6IrAs2", "space_group": "P-62m", "property": "orbital make-up of the electronic states", "method": {"name": "r²SCAN, with Löwdin's projections of the states", "program": "our DFT code", "known_error": "In our tests on 61 crystals, our DFT code and VASP agreed within 0.05 eV on a centre and 1 point on a share nine times in ten, but another choice of orbitals often changes a share by 10 to 60% of itself, and typically moves a centre by 0.1 eV, or by 0.3 for an early metal's d and 0.7 for a metal's p."}, "notes": ["Our DFT code projects the states on free atoms' orbitals, made orthogonal by Löwdin's method, and our own script averages over energy, so counts and shares are approximate.", "A shell's centre is the mean energy of the middle 80% of its filled states, over all its element's atoms, and its marks are the means around their 10% and 90% points. Its count includes its share of the bonds, so a formally empty shell has one too.", "Energies are from the Fermi level, and states are counted down to −12 eV, or −17 for Ti 3d, As 4s and As 4p. A shell may have gaps between its marks, so its centre is a mean and needn't be a level. Weight in a distant band can pull a mark far out, and the centre too.", "Densities of states are of both spins, and are converged to about 5%, except beside narrow peaks and in dips. Those at the Fermi level are averaged over about 0.1 eV, so beside a steep edge they take in its tail.", "The rest of the states lies in shells that aren't named, such as most elements' outer s, or in no orbital, as between the atoms. Most metals' empty p shells aren't projected on, so their neighbours' counts and shares take in part of that weight.", "These states are calculated without spin–orbit coupling, which would split Ir 5d."], "caution": "The crystal's structure or ground state is in some doubt; see the notes after the results.", "values": {"filled_shells": {"Ti 3d": {"electrons_per_atom": 3.0, "centre_eV": -1.7, "lower_mark_eV": -4.5, "upper_mark_eV": -0.3}, "Ir 5d": {"electrons_per_atom": 7.9, "centre_eV": -3.71, "lower_mark_eV": -4.6, "upper_mark_eV": -2.4}, "As 4s": {"electrons_per_atom": 1.6, "centre_eV": -11.96, "lower_mark_eV": -12.6, "upper_mark_eV": -9.6}, "As 4p": {"electrons_per_atom": 3.9, "centre_eV": -4.14, "lower_mark_eV": -5.6, "upper_mark_eV": -2.1}}, "states_at_the_fermi_level_per_eV_per_atom": 0.67, "mean_states_per_eV_per_atom_in_ranges_from_the_fermi_level": {"−1.5 to 0 eV": 0.99, "−0.3 to 0 eV": 0.74, "0 to 0.3 eV": 0.66, "0 to 1.5 eV": 0.85}, "shares_at_the_fermi_level_percent": {"Ti 3d": 86, "Ir 5d": 4, "As 4p": 1, "the rest": 8}, "states_at_the_fermi_level_per_eV_per_atom_of_its_element": {"Ti 3d": 0.86, "Ir 5d": 0.25, "As 4s": 0.005, "As 4p": 0.043}}, "structure": {"cell": {"a": 7.052, "c": 3.386}, "sites": [["Ti", "3f", 0.4127, 0, 0], ["Ti", "3g", 0.7385, 0, 0.5], ["Ir", "1a", 0, 0, 0], ["As", "2d", "1/3", "2/3", 0.5]], "relaxed_in": "r²SCAN", "starting_structure": "a guess, made by putting other elements into a structure that a learned potential had relaxed, and scaling its cell"}, "ground_state": {"method": "r²SCAN", "program": "our DFT code", "energy_above_hull_meV_per_atom": 49, "magnetic_order": "antiferromagnetic"}, "notes_on_the_results": {"notes": ["Within 1.5 eV of the Fermi level the density of states, per eV and atom and averaged over about 0.1 eV, is highest (1.47) at the upper end of that range. Within 1.5 eV of the Fermi level it is lowest (0.54) at +0.65 eV.", "The remaining notes are on the crystal's structure and ground state.", "DFT often gives a metal weak moments that the real one lacks, so this one's may not be real.", "In its magnetic order, a distortion strains the crystal by up to 0.2%, which is averaged out in the structure that is given."]}, "run_times": {"this_property": ["Our DFT code, r²SCAN single point with density of states (18 atoms, 6×6×6 k-mesh, 11×11×11 k-mesh for the density of states, spin-polarised): 3.2 min on 16 vCPUs (AMD EPYC)."]}}